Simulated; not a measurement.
{"material": "P6₃/mmc Zn(0001) on P4₂/mnm TiO₂(101)", "family": "metals on semiconductors and insulators", "design": {"substrate": "TiO2", "film": "Zn", "fit": 1}, "method": "One abrupt interface between two stoichiometric slabs in vacuum, at 0 K, with the film strained to the substrate. Indices are on the axes of each space group's standard setting. Each crystal was relaxed beforehand in r²SCAN+rVV10 in VASP. The learned potential PET-MAD ranked its faces and endings, and with D3 chose the arrangement, and but for magnetic metals and some other magnets set the film's thinning and inner displacements and each slab's far face, which DFT holds as they are. r²SCAN+rVV10 in our DFT code (PAW, 480 eV, dipole correction) relaxed up to 6 Å on each side of the interface, and the same atoms of each slab alone, for up to three pairs of endings. The values are those of the pair with the highest work of separation less the cost of its two cuts, which is the potential's less what the bare slabs gain in DFT. Band edges are those of the unstrained bulk crystals in HSE06, plus any spin–orbit shift from r²SCAN in VASP, lined up by the atoms' potentials in each slab's middle, and followed to the interface along any field there.", "check_against_measurements": {"summary": "The barriers were compared with published measurements on 249 pairs, whatever face was measured and with a pair's two barriers related by its measured gap, and were 0.45 eV off for electrons and 0.53 for holes (root mean square), with the largest misses on wide gaps. Their differences between two substrates under one metal beat predicting none, though for electrons only narrowly without the gaps of over 5 eV, but those between two metals on one substrate didn't: they were 0.44 eV off against 0.38, though 70% of those measured at 0.2 eV or more had the right sign. The works were compared with those of 62 pairs, mostly from liquid drops on ceramics or glass and then raised by 28% (the median by which the solid metals' calculated surface energies exceed their liquids' measured surface tensions), and were 0.76 J/m² too high on average, most of all on nitrides, SiC and diamond, and their differences were worse than predicting none (1.04 against 0.54 J/m²). The dipole is unchecked. Where two metals' barriers were calculated to differ by 0.65 eV or more, the measured difference was typically a third of that, so a ranking of metals is the calculation's, and may not hold in real contacts. The 25 electron barriers that were calculated at 0.6 eV or less, with 1.5 eV or more for holes, were 0.5 eV too low on average. About a fifth of the library was added after this comparison: most of its magnets, ordered alloys and semimetals, every crystal of over 24 atoms, and those with Pr, Nd or a noble gas. Eleven electron barriers with those metals, seven of them Cr's, were then 0.77 eV off, or 0.43 without Cr on BN, which was 2.2 eV too low. Three more were stopped unfinished.", "properties": {"electron barrier": {"bar": "missed, with an error in a change of substrate of 0.63 eV, against a bar of 0.40 and 1.31 for predicting no change", "least_change_taken_as_resolved": "0.65 eV"}, "hole barrier": {"bar": "missed, with an error in a change of substrate of 0.80 eV, against a bar of 0.40 and 1.71 for predicting no change", "least_change_taken_as_resolved": "0.8 eV"}}, "failed": {"a barrier's change between two metals on one substrate": "an error of 0.44 eV, against a bar of 0.40 and 0.38 for predicting no change", "work of separation": "an error in a change of 1.04 J/m², against a bar of 0.45 and 0.54 for predicting no change"}}, "warnings": ["Nothing tests how far the two crystals would react in time, or whether this interface could be grown. Other faces, endings or oxygen contents can give very different values."], "caution": "Some of these results are doubtful; see the notes after them.", "substrate": {"formula": "TiO2", "space_group": "P4_2/mnm", "lattice_lengths_A": [4.587, 4.587, 2.957], "face": "(101)", "cells_in_the_ending": 1, "outer_planes_before_relaxing": "O₂, Ti₂ at 0.8 Å, O₂ at 1.5 Å, O₂ at 2.5 Å", "on_the_relaxed_bare_face": "each element's outermost atom lies at a depth of 0.0 Å for O and 0.8 Å for Ti", "hse06_gap_eV": 3.37, "r2scan_rvv10_gap_without_spin_orbit_coupling_eV": 2.21, "spin_orbit_coupling_included": false, "bare_ionisation_energy_eV": 7.54, "bare_electron_affinity_eV": 4.16}, "film": {"formula": "Zn", "space_group": "P6_3/mmc", "lattice_lengths_A": [2.628, 2.628, 4.727], "face": "(0001)", "cells_in_the_ending": 1, "outer_planes_before_relaxing": "Zn, Zn at 2.4 Å", "note": "The lattice lengths are the unstrained crystal's, and the bare levels the strained film's.", "bare_work_function_eV": 4.34}, "fit": "4 cells of Zn(0001) on 1 of TiO₂(101), with [1-100] along [010], in 25.0 Å² and 68 atoms; the film is strained by +3.9% and +0.8% in the plane and −5.1% along its normal", "values": {"electron_barrier_eV": 0.44, "hole_barrier_eV": 2.94, "work_of_separation_J_per_m2": 0.78, "shortest_distance_across_A": 2.05, "interface_dipole_eV": -0.26}, "standard_errors": {"electron_barrier_eV": 0.2, "hole_barrier_eV": 0.2, "interface_dipole_eV": 0.2}, "definitions": {"electron_barrier_eV": "The substrate's conduction edge less the Fermi level.", "hole_barrier_eV": "The Fermi level less the substrate's valence edge.", "work_of_separation_J_per_m2": "The energy to part the interface into two relaxed slabs, with the film still strained.", "shortest_distance_across_A": "The shortest distance between an atom of the substrate and one of the film.", "interface_dipole_eV": "How far joining raises the film's levels against the substrate's, from where a common vacuum level puts them.", "standard_errors": "Rough allowances for tied endings, a field in a slab, charge in r²SCAN's bands or a semimetal's gap on the k-mesh. They aren't statistical, and leave out the method's own error."}, "search": ["the learned potential PET-MAD, with D3's dispersion, relaxed 32 placings, and has a work of separation of 0.95 J/m² for this one", "TiO₂ ends, before relaxing and in one cell of its face, in O₂, Ti₂ at 0.8 Å, O₂ at 1.5 Å, O₂ at 2.5 Å", "Zn ends, before relaxing and in one cell of its face, in Zn, Zn at 2.4 Å"], "other_endings": [], "bonding": "shortest distance across 2.05 Å (Zn–O, the film's atom first); contacts within 1.17 times their covalent radii and 0.7 Å of both atoms' shortest: Zn–O 8.0 per nm² at 2.05–2.06 Å", "structure": {"cell_A": [[4.587, 0.0, 0.0], [0.0, 5.458, 0.0], [0.0, 0.0, 44.8]], "symbols": "O O Ti Ti O O O O Ti Ti O O O O Ti Ti O O O O Ti Ti O O O O Ti Ti O O O O Ti Ti O O O O Ti Ti O O O O Ti Ti O O Zn Zn Zn Zn Zn Zn Zn Zn Zn Zn Zn Zn Zn Zn Zn Zn Zn Zn Zn Zn", "substrate_atoms": 48, "positions_from_the_learned_potential_A": [[1.33, 4.52, 7.27], [0.96, 1.8, 7.26], [0.23, 0.34, 8.07], [2.07, 3.07, 8.07], [3.2, 1.43, 8.71], [3.68, 4.16, 8.71], [1.37, 2.94, 9.74], [0.92, 0.21, 9.74], [4.48, 4.09, 10.42], [2.4, 1.36, 10.42], [3.21, 5.3, 11.21], [3.67, 2.57, 11.21], [1.4, 1.35, 12.18], [0.89, 4.08, 12.18], [0.0, 2.55, 12.95], [2.29, 5.28, 12.95], [3.19, 3.73, 13.7], [3.69, 1.0, 13.7], [1.4, 5.24, 14.68], [0.9, 2.51, 14.68], [0.0, 0.95, 15.43], [2.29, 3.68, 15.43], [3.19, 2.12, 16.19], [3.69, 4.85, 16.19], [1.4, 3.63, 17.16], [0.9, 0.91, 17.16], [0.0, 4.81, 17.92], [2.29, 2.08, 17.92], [3.19, 0.52, 18.68], [3.69, 3.25, 18.68], [1.4, 2.03, 19.65], [0.9, 4.76, 19.65], [0.0, 3.2, 20.4], [2.29, 0.48, 20.4], [3.18, 4.38, 21.22], [3.7, 1.65, 21.22], [1.39, 0.44, 22.17], [0.9, 3.17, 22.17], [0.07, 1.64, 22.9], [2.21, 4.37, 22.9], [3.21, 2.79, 23.65], [3.67, 0.05, 23.65], [1.38, 4.28, 24.68], [0.91, 1.56, 24.68], [4.45, 5.33, 25.27], [2.42, 2.6, 25.27], [3.28, 1.22, 26.13], [3.59, 3.95, 26.14], [0.84, 2.63, 37.54], [1.61, 1.26, 35.23], [0.84, 2.62, 33.02], [1.61, 1.26, 30.86], [1.06, 2.63, 28.59], [0.84, 5.35, 37.54], [1.61, 3.98, 35.23], [0.84, 5.35, 33.02], [1.61, 3.98, 30.87], [1.01, 5.36, 28.64], [3.14, 3.99, 37.54], [3.91, 2.62, 35.23], [3.14, 3.99, 33.02], [3.87, 2.63, 30.52], [3.26, 4.0, 28.13], [3.14, 1.26, 37.54], [3.91, 5.35, 35.23], [3.14, 1.26, 33.02], [3.88, 5.35, 30.68], [3.29, 1.24, 28.15]], "relaxed_positions_A": [[1.33, 4.52, 7.27], [0.96, 1.8, 7.26], [0.23, 0.34, 8.07], [2.07, 3.07, 8.07], [3.2, 1.43, 8.71], [3.68, 4.16, 8.71], [1.37, 2.94, 9.74], [0.92, 0.21, 9.74], [4.48, 4.09, 10.42], [2.4, 1.36, 10.42], [3.21, 5.3, 11.21], [3.67, 2.57, 11.21], [1.4, 1.35, 12.18], [0.89, 4.08, 12.18], [0.0, 2.55, 12.95], [2.29, 5.28, 12.95], [3.19, 3.73, 13.7], [3.69, 1.0, 13.7], [1.4, 5.24, 14.68], [0.9, 2.51, 14.68], [0.0, 0.95, 15.43], [2.29, 3.68, 15.43], [3.19, 2.12, 16.19], [3.69, 4.85, 16.19], [1.4, 3.63, 17.16], [0.9, 0.91, 17.16], [0.0, 4.81, 17.92], [2.29, 2.08, 17.92], [3.19, 0.52, 18.68], [3.69, 3.25, 18.68], [1.4, 2.03, 19.65], [0.9, 4.76, 19.65], [0.0, 3.2, 20.4], [2.29, 0.48, 20.4], [3.18, 4.38, 21.19], [3.69, 1.65, 21.19], [1.38, 0.44, 22.16], [0.9, 3.17, 22.16], [0.06, 1.63, 22.89], [2.22, 4.36, 22.89], [3.2, 2.78, 23.64], [3.67, 0.05, 23.64], [1.37, 4.29, 24.66], [0.9, 1.56, 24.67], [4.45, 5.34, 25.28], [2.41, 2.62, 25.28], [3.26, 1.23, 26.11], [3.58, 3.96, 26.12], [0.93, 2.63, 37.55], [1.7, 1.26, 35.24], [0.93, 2.62, 33.03], [1.7, 1.26, 30.82], [1.04, 2.63, 28.57], [0.93, 5.36, 37.55], [1.7, 3.99, 35.24], [0.93, 5.35, 33.03], [1.69, 3.98, 30.83], [1.02, 5.36, 28.6], [3.23, 3.99, 37.55], [3.99, 2.62, 35.24], [3.22, 3.99, 33.03], [3.96, 2.62, 30.66], [3.3, 3.99, 28.15], [3.23, 1.26, 37.55], [3.99, 5.35, 35.24], [3.22, 1.26, 33.03], [3.96, 5.35, 30.74], [3.31, 1.25, 28.16]], "largest_force_eV_per_A": 0.037}, "notes_on_the_results": {"known_limit": "Against measurements of liquid metals on crystals with a gap, this method's works of separation did worse than predicting no change. They are those of ideal, clean faces, and can be many times the measured ones, above all on diamond, SiC and nitrides. ", "warnings": ["The Fermi level has reached r²SCAN's own conduction band, whose carriers hold it back, so the barriers are less sure. The edges are read just behind the relaxed atoms."]}, "run_times": ["structure search with the learned potential PET-MAD and D3 (68 atoms): 141 s on 16 vCPUs (AMD EPYC).", "r²SCAN+rVV10 potentials and edges of a bulk crystal in our DFT code (6 atoms): 4 s on 16 vCPUs (AMD EPYC).", "HSE06 band edges of a bulk crystal in our DFT code (6 atoms): 6 s on 16 vCPUs (AMD EPYC).", "r²SCAN+rVV10 relaxation of a slab in our DFT code, 3 runs (20 to 68 atoms): 24 to 154 s each on 16 vCPUs (AMD EPYC).", "r²SCAN+rVV10 single point of a slab in our DFT code, 3 runs (20 to 68 atoms): 17 to 89 s each on 16 vCPUs (AMD EPYC)."]}